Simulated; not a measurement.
{"formula": "Zr6SnO2F22", "space_group": "P6_3mc", "property": "orbital make-up of the electronic states", "method": {"name": "r²SCAN, with Löwdin's projections of the states", "program": "our DFT code", "known_error": "In our tests on 61 crystals, our DFT code and VASP agreed within 0.05 eV on a centre and 1 point on a share nine times in ten, but another choice of orbitals often changes a share by 10 to 60% of itself, and typically moves a centre by 0.1 eV, or by 0.3 for an early metal's d and 0.7 for a metal's p."}, "notes": ["Our DFT code projects the states on free atoms' orbitals, made orthogonal by Löwdin's method, and our own script averages over energy, so counts and shares are approximate.", "A shell's centre is the mean energy of the middle 80% of its filled states, over all its element's atoms, and its marks are the means around their 10% and 90% points. Its count includes its share of the bonds, so a formally empty shell has one too.", "What a shell has below the lowest energy that is counted, as in the 2s bands of N, O and F, is left out, so its count can be short.", "Energies are from the valence-band top, and states are counted down to −12 eV, or −17 for Sn 5s. A shell may have gaps between its marks, so its centre is a mean and needn't be a level. Weight in a distant band can pull a mark far out, and the centre too.", "The shares of the highest filled and the lowest empty state are means over any states that are degenerate with them. Those within 0.3 eV can differ, since a flatter band nearby can outweigh that state.", "The rest of the states lies in shells that aren't named, such as most elements' outer s, or in no orbital, as between the atoms. Most metals' empty p shells aren't projected on, so their neighbours' counts and shares take in part of that weight.", "These states are calculated without spin–orbit coupling, which would split Sn 5p.", "The remaining notes are on the crystal's structure and ground state.", "The gap of a halide in r²SCAN is typically 25 to 35% too narrow, by our tests."], "structure": {"cell": {"a": 7.523, "c": 15.047}, "sites": [["Zr", "6c", 0.1717, 0.8283, 0], ["Zr", "6c", 0.18, 0.82, 0.2771], ["Sn", "2b", "1/3", "2/3", 0.6166], ["O", "2b", "1/3", "2/3", 0.3075], ["O", "2b", "1/3", "2/3", 0.9838], ["F", "2a", 0, 0, 0.4331], ["F", "6c", 0.1131, 0.8869, 0.7454], ["F", "6c", 0.1231, 0.8769, 0.5527], ["F", "6c", 0.1967, 0.8033, 0.1388], ["F", "6c", 0.4873, 0.5127, 0.5362], ["F", "6c", 0.4969, 0.5031, 0.7408], ["F", "12d", 0.0021, 0.3308, 0.3903]], "relaxed_in": "r²SCAN", "starting_structure": "a guess, made by putting other elements into another crystal's structure, and relaxing or resizing it with learned potentials"}, "values": {"filled_shells": {"Zr 4d": {"electrons_per_atom": 1.5, "centre_eV": -4.25, "lower_mark_eV": -5.3, "upper_mark_eV": -1.9}, "Sn 5s": {"electrons_per_atom": 1.9, "centre_eV": -2.54, "lower_mark_eV": -5.9, "upper_mark_eV": 0.0}, "Sn 5p": {"electrons_per_atom": 0.6, "centre_eV": -3.53, "lower_mark_eV": -5.0, "upper_mark_eV": -0.9}, "O 2p": {"electrons_per_atom": 4.9, "centre_eV": -1.63, "lower_mark_eV": -4.1, "upper_mark_eV": -0.5}, "F 2p": {"electrons_per_atom": 5.6, "centre_eV": -3.2, "lower_mark_eV": -5.0, "upper_mark_eV": -1.6}}, "shares_within_0.3_eV_of_the_valence_band_top_percent": {"Sn 5s": 41, "F 2p": 39, "O 2p": 12, "Zr 4d": 3, "Sn 5p": 2, "the rest": 2}, "shares_within_0.3_eV_of_the_conduction_band_bottom_percent": {"Zr 4d": 89, "F 2p": 6, "Sn 5p": 2, "the rest": 2}, "shares_of_the_highest_filled_state_percent": {"Sn 5s": 43, "F 2p": 40, "O 2p": 10, "Zr 4d": 3, "Sn 5p": 2, "the rest": 2}, "shares_of_the_lowest_empty_state_percent": {"Zr 4d": 87, "F 2p": 6, "Sn 5p": 4, "the rest": 3}}, "ground_state": {"method": "r²SCAN", "program": "our DFT code", "energy_above_hull_meV_per_atom": 0, "magnetic_order": "none"}, "run_times": {"this_property": ["Our DFT code, r²SCAN single point with density of states (62 atoms, 48 k-points, 324-point k-mesh for the density of states): 5.3 min on 16 vCPUs (Intel Xeon)."]}}